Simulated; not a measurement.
{"formula": "Ba3LaInS6", "space_group": "R-3c", "property": "phonon spectrum", "method": {"name": "harmonic phonons by finite displacements in r²SCAN+rVV10", "program": "The DFT code for the forces and phonopy 4.13 for the interpolation, with our own scripts for the force constants and sums", "known_error": "In our tests of r²SCAN on insulators without moments, the highest optical frequency at Γ, without any longitudinal shift, was typically 1.3% from the measured one (91 crystals) and the entropy at 298 K 1.2% (62), with nine in ten within about 6 and 4%, but one soft polar mode was 30% too low."}, "notes": ["The force constants are from frozen waves at 4 distinct wavevectors, on a superlattice that is at least 16 Å across.", "The LO–TO splitting is from Born charges and ε∞ found by perturbation theory with r²SCAN.", "The sums over the modes are given whether or not the crystal survives to each temperature, and leave out anharmonicity and thermal expansion.", "An instability between the calculated wavevectors could be missed, as could a weak one to a uniform strain.", "The Debye temperature is that of a Debye spectrum with the same mean frequency, and can lie far from the usual one, which rests on the sound waves.", "The dispersion's lines are in the reciprocal axes of the conventional cell, and run from Γ up to the wave that doubles the primitive cell. A point with * is interpolated, which is least sure for the lowest branches, and can make a real mode imaginary. At ζ = 0 the longitudinal modes have their shift for that direction.", "Wavevectors q are in the reciprocal axes of the conventional cell.", "The remaining notes are on the crystal's structure and ground state.", "The gap in r²SCAN+rVV10 is typically 20 to 30% too narrow, by our tests."], "structure": {"cell": {"a": 12.141, "c": 14.146}, "sites": [["Ba", "18e", 0.3788, 0, 0.25], ["La", "6a", 0, 0, 0.25], ["In", "6b", 0, 0, 0], ["S", "36f", 0.0274, 0.1869, 0.388]], "relaxed_in": "r²SCAN+rVV10", "starting_structure": "a guess, made by putting other elements into another crystal's structure, and relaxing or resizing it with learned potentials"}, "values": {"has_imaginary_modes": false, "highest_frequency_cm-1": 305, "optical_frequencies_at_gamma_cm-1": [58, 58, 70, 73, 76, 76, 76, 76, 77, 80, 80, 87, 88, 88, 90, 90, 93, 93, 106, 106, 113, 113, 117, 117, 126, 129, 132, 136, 140, 153, 156, 156, 157, 160, 160, 166, 166, 176, 176, 177, 190, 190, 215, 215, 218, 218, 226, 226, 231, 231, 233, 234, 236, 236, 253, 253, 259, 259, 263, 265, 286, 299, 305], "frequencies_at_zone_boundary_cm-1": {"q = (1/2, 0, 1/2)": [43, 43, 47, 47, 70, 70, 72, 72, 76, 76, 79, 79, 84, 84, 84, 84, 87, 87, 90, 90, 94, 94, 106, 106, 113, 113, 119, 119, 127, 127, 143, 143, 154, 154, 161, 161, 163, 163, 166, 166, 174, 174, 191, 191, 199, 199, 213, 213, 225, 225, 231, 231, 235, 235, 240, 240, 246, 246, 260, 260, 278, 278, 286, 286, 301, 301], "q = (0, 1/2, 1)": [52, 54, 54, 63, 63, 64, 68, 68, 76, 76, 80, 80, 82, 83, 86, 86, 86, 88, 89, 94, 101, 102, 103, 107, 110, 111, 119, 119, 125, 126, 126, 146, 151, 152, 152, 157, 163, 163, 169, 170, 177, 179, 182, 186, 190, 197, 209, 212, 220, 221, 228, 230, 231, 235, 239, 243, 254, 263, 267, 270, 271, 278, 283, 287, 297, 303], "q = (0, 0, 3/2)": [64, 64, 64, 64, 69, 69, 72, 72, 72, 72, 75, 75, 79, 79, 79, 79, 90, 90, 93, 93, 93, 93, 111, 111, 111, 111, 114, 114, 118, 118, 152, 152, 155, 155, 155, 155, 157, 157, 170, 170, 170, 170, 192, 192, 192, 192, 204, 204, 217, 217, 217, 217, 236, 236, 236, 236, 274, 274, 274, 274, 275, 275, 282, 282, 296, 296]}, "dispersion_cm-1": {"(ζ, 0, 0)": {"ζ = 0": [0, 0, 0, 58, 58, 70, 73, 76, 76, 76, 76, 77, 80, 80, 87, 88, 88, 89, 90, 93, 93, 106, 107, 113, 113, 117, 126, 129, 129, 132, 136, 140, 153, 156, 156, 157, 160, 164, 166, 176, 176, 177, 185, 190, 190, 215, 215, 218, 218, 226, 231, 231, 233, 234, 236, 236, 251, 253, 253, 259, 263, 265, 286, 299, 299, 305], "ζ = 3/4*": [51, 52, 55, 58, 68, 68, 71, 71, 73, 75, 76, 79, 80, 84, 84, 84, 88, 90, 91, 93, 96, 100, 102, 111, 113, 115, 120, 120, 120, 125, 130, 148, 150, 152, 153, 159, 161, 162, 167, 170, 178, 181, 182, 185, 187, 199, 204, 214, 218, 224, 225, 230, 231, 236, 240, 241, 258, 259, 266, 266, 278, 282, 286, 288, 292, 303], "ζ = 3/2": [52, 54, 54, 63, 63, 64, 68, 68, 76, 76, 80, 80, 82, 83, 86, 86, 86, 88, 89, 94, 101, 102, 103, 107, 110, 111, 119, 119, 125, 126, 126, 146, 151, 152, 152, 157, 163, 163, 169, 170, 177, 179, 182, 186, 190, 197, 209, 212, 220, 221, 228, 230, 231, 235, 239, 243, 254, 263, 267, 270, 271, 278, 283, 287, 297, 303]}, "(ζ, ζ, 0)": {"ζ = 0": [0, 0, 0, 58, 58, 70, 73, 76, 76, 76, 76, 77, 80, 80, 87, 88, 88, 89, 90, 93, 93, 106, 107, 113, 113, 117, 126, 129, 129, 132, 136, 140, 153, 156, 156, 157, 160, 164, 166, 176, 176, 177, 185, 190, 190, 215, 215, 218, 218, 226, 231, 231, 233, 234, 236, 236, 251, 253, 253, 259, 263, 265, 286, 299, 299, 305], "ζ = 1/3*": [41, 43, 56, 59, 64, 65, 71, 72, 75, 76, 77, 80, 81, 82, 82, 85, 86, 88, 92, 95, 97, 101, 103, 108, 109, 117, 121, 125, 127, 128, 129, 146, 147, 152, 153, 158, 162, 163, 166, 172, 178, 181, 181, 187, 191, 200, 207, 216, 220, 224, 228, 231, 232, 235, 239, 243, 252, 253, 266, 267, 269, 276, 287, 289, 298, 304], "ζ = 1/2": [52, 54, 54, 63, 63, 64, 68, 68, 76, 76, 80, 80, 82, 83, 86, 86, 86, 88, 89, 94, 101, 102, 103, 107, 110, 111, 119, 119, 125, 126, 126, 146, 151, 152, 152, 157, 163, 163, 169, 170, 177, 179, 182, 186, 190, 197, 209, 212, 220, 221, 228, 230, 231, 235, 239, 243, 254, 263, 267, 270, 271, 278, 283, 287, 297, 303]}, "(0, 0, ζ)": {"ζ = 0": [0, 0, 0, 58, 58, 70, 73, 76, 76, 76, 76, 78, 80, 80, 87, 88, 88, 89, 90, 93, 93, 106, 106, 113, 113, 117, 117, 126, 129, 133, 136, 140, 153, 156, 156, 160, 160, 160, 166, 166, 176, 176, 190, 190, 215, 215, 218, 218, 226, 226, 231, 231, 233, 234, 236, 236, 253, 253, 259, 259, 262, 265, 286, 296, 299, 305], "ζ = 3/4*": [41, 41, 61, 61, 66, 69, 69, 71, 75, 75, 77, 77, 80, 80, 83, 86, 89, 89, 91, 91, 102, 104, 104, 108, 108, 114, 116, 116, 120, 123, 142, 149, 154, 154, 154, 158, 158, 164, 167, 167, 177, 177, 184, 190, 190, 199, 199, 219, 219, 226, 226, 229, 229, 242, 242, 247, 252, 252, 262, 277, 277, 279, 279, 291, 296, 303], "ζ = 3/2": [64, 64, 64, 64, 69, 69, 72, 72, 72, 72, 75, 75, 79, 79, 79, 79, 90, 90, 93, 93, 93, 93, 111, 111, 111, 111, 114, 114, 118, 118, 152, 152, 155, 155, 155, 155, 157, 157, 170, 170, 170, 170, 192, 192, 192, 192, 204, 204, 217, 217, 217, 217, 236, 236, 236, 236, 274, 274, 274, 274, 275, 275, 282, 282, 296, 296]}}, "density_of_states": {"bin_width_cm-1": 20, "percent_of_modes": [0, 1, 5, 12, 14, 9, 5, 8, 9, 6, 4, 10, 5, 6, 5, 2]}, "mean_frequency_cm-1": 156, "mean_frequency_by_element_cm-1": {"Ba": 87, "La": 115, "In": 122, "S": 203}, "debye_temperature_of_the_mean_frequency_K": 300, "widest_gap_cm-1": 0, "zero_point_energy_meV_per_atom": 29.1, "vibrational_free_energy_meV_per_atom": {"50 K": 28, "100 K": 24, "200 K": 3, "298 K": -29, "600 K": -171, "1000 K": -419}, "vibrational_entropy_J_per_K_mol_atoms": {"50 K": 4.4, "100 K": 13.1, "200 K": 26.8, "298 K": 35.9, "600 K": 52.8, "1000 K": 65.5}, "isochoric_heat_capacity_J_per_K_mol_atoms": {"50 K": 8.5, "100 K": 16.6, "200 K": 22.1, "298 K": 23.6, "600 K": 24.6, "1000 K": 24.8}, "isochoric_specific_heat_at_298_K_J_per_g_K": 0.302, "mean_on_site_force_constant_N_per_m": {"Ba": 68, "La": 136, "In": 121, "S": 85}, "rms_displacement_along_one_axis_at_298_K_Å": {"Ba": 0.098, "La": 0.089, "In": 0.089, "S": 0.099}, "rms_displacement_along_one_axis_at_0_K_Å": {"Ba": 0.04, "La": 0.036, "In": 0.038, "S": 0.054}, "rms_displacement_by_axis_at_298_K_Å": {"Ba": {"c": 0.098, "perpendicular to c": 0.098}, "La": {"c": 0.077, "perpendicular to c": 0.095}, "In": {"c": 0.079, "perpendicular to c": 0.094}, "S": {"c": 0.093, "perpendicular to c": 0.102}}}, "ground_state": {"method": "r²SCAN+rVV10", "program": "dft", "energy_above_hull_meV_per_atom": 0, "magnetic_order": "none"}, "notes_on_the_results": {"notes": ["The optical frequencies at Γ are without the shift of the longitudinal modes, which takes none above the highest.", "The zone's boundary is listed only where a wave doubles the cell. The softest mode there has 50% of its kinetic energy on Ba, 21% on La, 19% on S and 10% on In, and moves the atoms mostly perpendicular to c.", "The spectrum has no gap wider than 6 cm⁻¹."]}, "run_times": {"this_property": ["r²SCAN+rVV10 single point (22 atoms, 32 k-points): 24 s on 4 vCPUs (AMD EPYC).", "r²SCAN+rVV10 single point, 56 runs: from 13 s (22 atoms, 32 k-points) to 45 s (44 atoms, 16 k-points) on 16 vCPUs, summing to 22 min.", "r²SCAN DFPT permittivity and Born charges with their ground state (22 atoms, 32 k-points, further k-points of its own for the field's response): 25 s on 16 vCPUs (AMD EPYC).", "phonopy, phonon spectrum and thermal properties from given force constants (22 atoms): 4 s on 4 vCPUs (AMD EPYC).", "phonopy, phonon density of states from given force constants (22 atoms): 2 s on 4 vCPUs (AMD EPYC).", "phonopy, phonon dispersion from given force constants (22 atoms): 2 s on 4 vCPUs (AMD EPYC).", "Together these used 6.0 vCPU-hours."]}}